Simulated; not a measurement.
{"series": "The wires of NbSi2 (C40) along [10-10]", "what_changes": "the diameter, and with it the cross-section's shape and any surplus element", "about": "These values are gathered from the members' own records, and the series may have further members that aren't given here. A pair of members is compared in the methods that have both. The methods disagree on it if two put it in opposite orders, each by more than any stated margin, and it's otherwise too close to tell if one is within that margin. Signs are counted likewise. A percentage is null where the mean size is within the margin. Agreement between methods doesn't show that they're right.", "quantities": [{"quantity": "the ballistic conductance per area along [10-10], in 1/(fΩ m²)", "methods_and_checks": [{"for": ["0.45 nm, of Nb3Si6", "0.58 nm, of Nb5Si10", "0.97 nm, of Nb14Si28"], "about": "Plane-wave DFT in VASP, for perfect, free-standing cuts through the crystal, relaxed in r²SCAN in their shortest repeat, and scaled to each other method's lattice. PBEsol+SOC has spin–orbit coupling. Sizes are nominal. The ballistic conductance counts the open channels at 300 K, and isn't a resistivity. It hasn't been checked against measurements."}, {"for": ["0.82 nm, of Nb10Si20"], "about": "Plane-wave DFT in VASP, for perfect, free-standing cuts through the crystal, relaxed in r²SCAN in their shortest repeat, and scaled to each other method's lattice. Sizes are nominal. The ballistic conductance counts the open channels at 300 K, and isn't a resistivity. It hasn't been checked against measurements."}], "members": [{"member": "0.45 nm, of Nb3Si6", "note": "An atom moved by 1.2 Å from the ideal cut, so this has partly rebuilt itself, and may no longer have the named faces or the crystal's packing. In PBEsol and PBEsol+SOC the conductance changes by over half within 0.1 eV of the chemical potential, so a small error in the levels would move it much.", "r²SCAN": 0.937, "PBEsol": 0.726, "RPBE": 0.821, "PBEsol+SOC": 0.735}, {"member": "0.58 nm, of Nb5Si10", "note": "An atom moved by 1.2 Å from the ideal cut, so this has partly rebuilt itself, and may no longer have the named faces or the crystal's packing.", "r²SCAN": 0.289, "PBEsol": 0.292, "RPBE": 0.282, "PBEsol+SOC": 0.293}, {"member": "0.82 nm, of Nb10Si20", "note": "It has moments in r²SCAN, unlike the bulk in these runs. r²SCAN tends to overestimate a metal's moments, so they may be too large or spurious. Its moments gain only 10 meV, on few k-points, and weren't checked on denser ones, which removed some such gains in other wires.", "r²SCAN": 0.482, "PBEsol": 0.53, "RPBE": 0.514}, {"member": "0.97 nm, of Nb14Si28", "r²SCAN": 0.27, "PBEsol": 0.264, "RPBE": 0.263, "PBEsol+SOC": 0.264}], "agreement": {"margin": 0.01, "all methods": {"on_each_member's_sign": {"agree": 4, "disagree": 0}, "on_each_pair's_order": {"agree": 6, "disagree": 0}}, "PBEsol against r²SCAN": {"on_each_member's_sign": {"agree": 4, "disagree": 0}, "on_each_pair's_order": {"agree": 6, "disagree": 0}, "mean_difference": -0.0415, "mean_absolute_difference_as_percent_of_the_mean_size": 13.5, "mean_absolute_difference_in_changes_between_members_as_percent_of_their_mean_size": 35.8}, "RPBE against r²SCAN": {"on_each_member's_sign": {"agree": 4, "disagree": 0}, "on_each_pair's_order": {"agree": 6, "disagree": 0}, "mean_difference": -0.0245, "mean_absolute_difference_as_percent_of_the_mean_size": 8.2, "mean_absolute_difference_in_changes_between_members_as_percent_of_their_mean_size": 20.2}, "PBEsol+SOC against r²SCAN": {"on_each_member's_sign": {"agree": 3, "disagree": 0}, "on_each_pair's_order": {"agree": 3, "disagree": 0}, "mean_difference": -0.068, "mean_absolute_difference_as_percent_of_the_mean_size": 14.2, "mean_absolute_difference_in_changes_between_members_as_percent_of_their_mean_size": 30.9}}}, {"quantity": "the excess energy over the bulk and any surplus element, for the nominal surface, in J/m²", "methods_and_checks": [{"for": ["0.45 nm, of Nb3Si6", "0.58 nm, of Nb5Si10", "0.97 nm, of Nb14Si28"], "about": "Plane-wave DFT in VASP, for perfect, free-standing cuts through the crystal, relaxed in r²SCAN in their shortest repeat, and scaled to each other method's lattice. PBEsol+SOC has spin–orbit coupling. Sizes are nominal. The ballistic conductance counts the open channels at 300 K, and isn't a resistivity. It hasn't been checked against measurements."}, {"for": ["0.82 nm, of Nb10Si20"], "about": "Plane-wave DFT in VASP, for perfect, free-standing cuts through the crystal, relaxed in r²SCAN in their shortest repeat, and scaled to each other method's lattice. Sizes are nominal. The ballistic conductance counts the open channels at 300 K, and isn't a resistivity. It hasn't been checked against measurements."}], "members": [{"member": "0.45 nm, of Nb3Si6", "note": "An atom moved by 1.2 Å from the ideal cut, so this has partly rebuilt itself, and may no longer have the named faces or the crystal's packing. In PBEsol and PBEsol+SOC the conductance changes by over half within 0.1 eV of the chemical potential, so a small error in the levels would move it much.", "r²SCAN": 2.07, "PBEsol": 2.32, "RPBE": 1.81}, {"member": "0.58 nm, of Nb5Si10", "note": "An atom moved by 1.2 Å from the ideal cut, so this has partly rebuilt itself, and may no longer have the named faces or the crystal's packing.", "r²SCAN": 2.05, "PBEsol": 2.29, "RPBE": 1.79}, {"member": "0.82 nm, of Nb10Si20", "note": "It has moments in r²SCAN, unlike the bulk in these runs. r²SCAN tends to overestimate a metal's moments, so they may be too large or spurious. Its moments gain only 10 meV, on few k-points, and weren't checked on denser ones, which removed some such gains in other wires.", "r²SCAN": 2.02, "PBEsol": 2.23, "RPBE": 1.77}, {"member": "0.97 nm, of Nb14Si28", "r²SCAN": 2.03, "PBEsol": 2.23, "RPBE": 1.79}], "agreement": {"margin": 0.03, "all methods": {"on_each_member's_sign": {"agree": 4, "disagree": 0}, "on_each_pair's_order": {"agree": 1, "disagree": 0, "too_close_to_tell": 5}}, "PBEsol against r²SCAN": {"on_each_member's_sign": {"agree": 4, "disagree": 0}, "on_each_pair's_order": {"agree": 2, "disagree": 0, "too_close_to_tell": 4}, "mean_difference": 0.225, "mean_absolute_difference_as_percent_of_the_mean_size": 11.0, "mean_absolute_difference_in_changes_between_members_as_percent_of_their_mean_size": null}, "RPBE against r²SCAN": {"on_each_member's_sign": {"agree": 4, "disagree": 0}, "on_each_pair's_order": {"agree": 1, "disagree": 0, "too_close_to_tell": 5}, "mean_difference": -0.252, "mean_absolute_difference_as_percent_of_the_mean_size": 12.4, "mean_absolute_difference_in_changes_between_members_as_percent_of_their_mean_size": null}}}]}